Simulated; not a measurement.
{"film": "amorphous In–Ga–Zn oxide (In:Ga:Zn = 3:2:1)", "defect": "one Cl in place of an O", "series": "Cl atoms in place of O in amorphous In–Ga–Zn oxide (In:Ga:Zn = 3:2:1), from site to site", "method": "Plane-wave PAW DFT in our DFT code, at the one k-point (¼, ¼, ¼) and at the film's own fixed lattice. r²SCAN found the structures, with the middle of a smooth cutoff at 330 eV in the searches and then at 540 eV. HSE06, DD-PBE0 and HISS are single points at those structures, at 510 eV. DD-PBE0 has 1/ε∞ = 0.267 of exact exchange, by the film's calculated ε∞, and HISS is a double range-separated hybrid. An even number of electrons was relaxed without spin, and then tested for a lower magnetic state in r²SCAN, but not in the hybrids. \"HSE06, relaxed\" is no single point, but has each structure converged again in HSE06. At each charge DFT relaxed starting structures about the site. Where a first round of those gave a form of the wanted sort, with an even number of electrons, a learned potential proposed more. The lowest form of that sort was taken, which needn't be the lowest in the cell. Where hops were searched, it then settled, step by step, into any lower minimum that it reaches with its charge kept, either over less than 0.2 eV or, if that minimum is no hop away, by a way no higher than its lowest hop. The film wasn't annealed about it. At +1 it's the ion Cl⁻ at the chosen O's site, or within 2.5 Å of it. At −1, r²SCAN searched for a form that traps two further electrons on metals, of which one lies within 4.2 Å of that site or of the ion. Where there is none, or the level (+1/−1) lies over the conduction edge, it's a shallow donor as far as this search shows, and any such trap is at most metastable. Its starts had the ion at or beside its site, so that form and level are for an ion that has had no time to diffuse away. Parting into a neutral vacancy and a distant ion is often lower, and is estimated apart, where both were calculated. That adds the vacancy's formation energy to that of the added ion that is its cell's lowest in r²SCAN, with no interaction or barrier. Charge 0 wasn't searched, since all three traps of one electron that we tested gave it to the band in a larger cell. A hop moves the defect by over 1.5 Å, or changes which anions are bonded to each other. It keeps its charge all the way, and in r²SCAN has a barrier back of at least 0.15 eV. Ways on which the charge leaves for a band weren't aimed at, and don't count. A move of under 2.5 Å counts only if the ion both loses a metal and gains one. Changing places with an O was hardly searched. A hop may only cross the void that it's in, and leaving that can take several times as much, so the lowest doesn't show how mobile it is. Its hops were aimed at places between the film's atoms. Most leave its own site vacant, though an O may move in. Those by way of a second vacancy, which may be far lower, weren't searched. A hop's barrier is r²SCAN's highest saddle over the start, with no zero-point energy or correction for images. Where it has several, those within 0.1 eV of that one were tested too, and some lower ones, as where its prefactor is large. Its rate adds the waiting time over any of them that lengthens the wait by a quarter or more in some method. An untested one may still be the slowest. A rate is along that one way, and counts no time in any minimum but the start. A hop's end may fall further. A single hop may be undone, so these aren't the activation energies of diffusion. Climbing-image nudged elastic bands (NEBs) ran towards the likeliest neighbouring minima. A saddle was sought at each hump, and any that converged was relaxed down both sides, until saddles, or NEBs with no hump, joined the two ends, or a few rounds had run. The lowest hops found are given, with each sort of end in turn. Rates are from harmonic transition-state theory with quantum modes and no thermal expansion, times Skodje and Truhlar's tunnelling factor for a parabolic barrier. A prefactor is one saddle's rate divided by exp(−barrier/kT), so it includes the zero-point energy, which the barrier leaves out. Every method's rate has r²SCAN's prefactor, in which any other mode within 15 cm⁻¹ of zero counts as 15. The modes are the whole cell's, at the lower cutoff. Structures and charges are r²SCAN's. A way that was still unjoined after a few rounds of NEBs was dropped, unless those put it under every joined hop, in which case more were run. In, Ga and Zn count as bonded to O, F or N within 2.65, 2.35 and 2.5 Å, and to Cl within 0.35 more. Two anions are bonded within 2.1 Å, or 2.3 with Cl. A metal's count of O leaves out an added O₂. Its bond to O is broken or made if it passes that length by 0.15 Å on both sides.", "film's_making": "The film is modelled by 8 cubic, periodic and stoichiometric cells of 174 atoms, with no surface and no hydrogen of their own. A learned potential cooled each from a melt, at 10 K/ps from 1,900 to 700 K, at no pressure. r²SCAN relaxed the cells to zero pressure, though a cube keeps a shear stress of about 1 GPa, and aged them: it put a vacancy (neutral, and +2) or a proton at each O, or a hydride beside each metal atom, relaxed, undid that and relaxed again, and kept any form that was over 0.04 eV lower with no O–O or metal–metal bond. A wider search can still find lower ones. A sputtered or ALD film isn't made so, and its structure may differ.", "known_errors": "At 14 sites of seven such defects in two compositions, r²SCAN's search was repeated with about twice the starts and paths. Two, of F and Cl in an O's place, found lower starts and hadn't ended. Of the others' 14 lowest barriers, eight stayed within 0.05 eV, and six fell, by 3 to 23%, so a lower hop is often missed. Converged again in cells four times as large, in r²SCAN at the lower cutoff, 13 barriers moved by 0.06 eV (root mean square; 4% of their mean), and one of them by about 20%. Another, which moves 26 atoms, didn't converge there. At the same structures, 94 r²SCAN barriers, none of them O₂'s, differed in VASP by 0.05 eV (root mean square; 4% of their mean), and the oxide ion's by 9%. Against the RPA at the same structures, 131 barriers of F, Cl, N₂ and the oxide ion differed by 8% in r²SCAN, 4% in HSE06, 5% in DD-PBE0 and 14% in HISS (root mean squares, over their mean of 1.3 eV). These defects' prefactors weren't tested, and nor was the harmonic approximation.", "lab_check": "We know of no measured barrier or rate that is surely this defect's, so these values are unchecked.", "cell": {"atoms": "In36 Ga24 Zn12 O102", "side_Å": 13.03, "film's_density_g/cm³": 6.15}, "site": "cell 4, site 122 (In3Ga), an O that was chosen at random, apart from its cell's others", "charges": [{"charge": "+1", "start": {"it_is": "a chloride ion", "its_anions": [{"atom": "Cl", "its_metals_(and_how_many_O_each_has)": "Ga at 2.45 Å (4 O), In at 2.50 Å (5 O), In at 2.56 Å (5 O), In at 2.66 Å (5 O)", "Bader_charge_e": -0.62}]}, "search": "36 relaxations at neighbouring places, 29 NEBs and 23 saddles, some of which may be the same", "hops": [{"hop": "Cl moves to another place", "its_move_Å": 3.94, "its_metals": {"kept": "In", "lost": "In2Ga", "gained": "InGa"}, "from_its_site_at_the_start_and_the_end_Å": [0.5, 3.7], "an_O_ends_within_1_Å_of_where_it_was": false, "saddles_on_the_way": 3, "film's_change": {"furthest_move": "Cl by 3.94 Å", "move_over_0.5_Å": "1 Cl, 6 O, 3 Zn and 1 Ga", "bonds_broken": "4 In–O, 1 Ga–O and 3 Zn–O", "bonds_made": "1 In–O, 2 Ga–O and 3 Zn–O"}, "saddle": {"its_unstable_mode_moves_most": "Cl", "its_anions": [{"atom": "Cl", "its_metals_(and_how_many_O_each_has)": "In at 2.45 Å (5 O), Ga at 2.56 Å (4 O), In at 2.80 Å (5 O), In at 2.83 Å (4 O)", "Bader_charge_e": -0.63}], "atoms_within_3.5_Å_of_the_moving_Cl_xyz": "Cl 0.00 0.00 0.00; In -0.19 0.07 -2.44; Ga -0.24 0.73 2.44; O 1.20 -1.47 -1.98; O -1.88 1.29 -1.60; In 2.27 -1.51 0.66; O -2.06 0.59 1.82; O 0.76 2.09 1.73; In 0.01 2.83 -0.07; O 0.99 -0.72 2.62; O 2.91 0.33 -0.10; O 0.80 -2.97 0.62; O -1.54 -2.36 -1.58; Ga 0.23 -3.02 -1.19", "imaginary_wavenumber_cm⁻¹": 75}, "end": {"it_is": "a chloride ion", "its_anions": [{"atom": "Cl", "its_metals_(and_how_many_O_each_has)": "Ga at 2.51 Å (4 O), In at 2.58 Å (5 O), In at 2.92 Å (6 O)", "Bader_charge_e": -0.66}]}, "end_over_the_start_eV": {"r²SCAN": 1.9, "HSE06": 1.86, "DD-PBE0": 1.87, "HISS": 1.89, "HSE06, relaxed": 1.83}, "barrier_eV": {"r²SCAN": 2.22, "HSE06": 2.21, "DD-PBE0": 2.22, "HISS": 2.3, "HSE06, relaxed": 2.19}, "barrier's_range_across_methods": {"eV": 0.11, "percent_of_their_mean": 5}, "zero-point_change_eV": 0.02, "rates": {"100 °C": {"prefactor_THz": 49.0, "log10_of_the_rate_per_second": {"r²SCAN": -16.3, "HSE06": -16.1, "DD-PBE0": -16.3, "HISS": -17.3, "HSE06, relaxed": -15.9}, "range_in_decades": 1.4}, "250 °C": {"prefactor_THz": 59.0, "log10_of_the_rate_per_second": {"r²SCAN": -7.7, "HSE06": -7.5, "DD-PBE0": -7.6, "HISS": -8.3, "HSE06, relaxed": -7.3}, "range_in_decades": 1.0}, "400 °C": {"prefactor_THz": 63.0, "log10_of_the_rate_per_second": {"r²SCAN": -2.8, "HSE06": -2.7, "DD-PBE0": -2.8, "HISS": -3.4, "HSE06, relaxed": -2.6}, "range_in_decades": 0.8}}}], "barriers_of_the_other_hops_that_were_found,_in_r²SCAN_at_the_lower_cutoff_eV": [3.06, 3.39, 3.48], "notes": ["While its hops were searched, it settled 0.06 eV under the first search's lowest form, in r²SCAN, and they start from there.", "r²SCAN's search also met a minimum 0.58 eV under the start, with the defect 2.8 Å away and 4 of the atoms moved by over 0.5 Å."]}], "note_on_the_runs": "A run of rough relaxations has up to four, with the time of all and the steps of the longest.", "run_times": ["rough r²SCAN relaxations of a search, in our DFT code, 10 runs (174 atoms): 280 to 1,674 s each on 4 vCPUs (AMD EPYC, AMD EPYC 9755, Intel Xeon).", "rough r²SCAN bands, with their saddles and descents, in our DFT code, 28 runs (174 atoms): 479 to 4,992 s each on 4 vCPUs (AMD EPYC, AMD EPYC 9755, Intel Xeon).", "rough r²SCAN bands, with their saddles and descents, in our DFT code (174 atoms): 917 s on 16 vCPUs (Intel Xeon).", "r²SCAN saddle search and single point, in our DFT code (174 atoms): 360 s on 8 vCPUs (AMD EPYC 9755).", "single points in HSE06, DD-PBE0, HISS, with the search for lower states, in our DFT code, 2 runs (174 atoms): 41 to 43 s each on one H100.", "HSE06 saddle search and single point, in our DFT code (174 atoms): 31 s on one H100.", "r²SCAN relaxation and single point, in our DFT code (174 atoms): 231 s on 8 vCPUs (AMD EPYC 9755).", "HSE06 relaxation and single point, in our DFT code (174 atoms): 24 s on one H100.", "the whole cell's rough r²SCAN force constants, by finite differences, in our DFT code, 2 runs (174 atoms): 207 to 223 s each on one H100."]}